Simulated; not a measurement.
{"material": "P-6m2 WC(10-10) on Pnma Sb₂Se₃(100)", "family": "metals on semiconductors and insulators", "design": {"substrate": "Sb2Se3", "film": "WC", "fit": 1}, "method": "One abrupt interface between two stoichiometric slabs in vacuum, at 0 K, with the film strained to the substrate. Indices are on the axes of each space group's standard setting. Each crystal was relaxed beforehand in r²SCAN+rVV10 in VASP. The learned potential PET-MAD ranked its faces and endings, and with D3 chose the arrangement, and but for magnetic metals and some other magnets set the film's thinning and inner displacements and each slab's far face, which DFT holds as they are. r²SCAN+rVV10 in our DFT code (PAW, 480 eV, dipole correction) relaxed up to 6 Å on each side of the interface, and the same atoms of each slab alone, for up to three pairs of endings. The values are those of the pair with the highest work of separation less the cost of its two cuts, which is the potential's less what the bare slabs gain in DFT. Band edges are those of the unstrained bulk crystals in HSE06, plus any spin–orbit shift from r²SCAN in VASP, lined up by the atoms' potentials in each slab's middle, and followed to the interface along any field there.", "check_against_measurements": {"summary": "The barriers were compared with published measurements on 249 pairs, whatever face was measured and with a pair's two barriers related by its measured gap, and were 0.45 eV off for electrons and 0.53 for holes (root mean square), with the largest misses on wide gaps. Their differences between two substrates under one metal beat predicting none, though for electrons only narrowly without the gaps of over 5 eV, but those between two metals on one substrate didn't: they were 0.44 eV off against 0.38, though 70% of those measured at 0.2 eV or more had the right sign. The works were compared with those of 62 pairs, mostly from liquid drops on ceramics or glass and then raised by 28% (the median by which the solid metals' calculated surface energies exceed their liquids' measured surface tensions), and were 0.76 J/m² too high on average, most of all on nitrides, SiC and diamond, and their differences were worse than predicting none (1.04 against 0.54 J/m²). The dipole is unchecked. Where two metals' barriers were calculated to differ by 0.65 eV or more, the measured difference was typically a third of that, so a ranking of metals is the calculation's, and may not hold in real contacts. The 25 electron barriers that were calculated at 0.6 eV or less, with 1.5 eV or more for holes, were 0.5 eV too low on average. About a fifth of the library was added after this comparison: most of its magnets, ordered alloys and semimetals, every crystal of over 24 atoms, and those with Pr, Nd or a noble gas. Eleven electron barriers with those metals, seven of them Cr's, were then 0.77 eV off, or 0.43 without Cr on BN, which was 2.2 eV too low. Three more were stopped unfinished.", "properties": {"electron barrier": {"bar": "missed, with an error in a change of substrate of 0.63 eV, against a bar of 0.40 and 1.31 for predicting no change", "least_change_taken_as_resolved": "0.65 eV"}, "hole barrier": {"bar": "missed, with an error in a change of substrate of 0.80 eV, against a bar of 0.40 and 1.71 for predicting no change", "least_change_taken_as_resolved": "0.8 eV"}}, "failed": {"a barrier's change between two metals on one substrate": "an error of 0.44 eV, against a bar of 0.40 and 0.38 for predicting no change", "work of separation": "an error in a change of 1.04 J/m², against a bar of 0.45 and 0.54 for predicting no change"}}, "known_limit": "Against measurements of liquid metals on crystals with a gap, this method's works of separation did worse than predicting no change. They are those of ideal, clean faces, and can be many times the measured ones, above all on diamond, SiC and nitrides.", "warnings": ["Nothing tests how far the two crystals would react in time, or whether this interface could be grown. Other faces, endings or oxygen contents can give very different values."], "caution": "Some of these results are doubtful; see the notes after them.", "substrate": {"formula": "Sb2Se3", "space_group": "Pnma", "lattice_lengths_A": [11.993, 3.991, 11.636], "face": "(100)", "cells_in_the_ending": 1, "outer_planes_before_relaxing": "Se, SbSe at 0.9 Å, SbSe at 2.0 Å, SbSe at 3.0 Å", "on_the_relaxed_bare_face": "each element's outermost atom lies at a depth of 0.0 Å for Se and 0.9 Å for Sb", "hse06_gap_eV": 1.34, "r2scan_rvv10_gap_without_spin_orbit_coupling_eV": 1.12, "spin_orbit_coupling_included": true, "bare_ionisation_energy_eV": 5.47, "bare_electron_affinity_eV": 4.13}, "film": {"formula": "WC", "space_group": "P-6m2", "lattice_lengths_A": [2.905, 2.905, 2.833], "face": "(10-10)", "cells_in_the_ending": 1, "outer_planes_before_relaxing": "C, W at 0.8 Å, C at 2.5 Å", "on_the_relaxed_bare_face": "each element's outermost atom lies at a depth of 0.0 Å for C and 0.7 Å for W", "note": "The lattice lengths are the unstrained crystal's, and the bare levels the strained film's.", "bare_work_function_eV": 5.64}, "fit": "6 cells of WC(10-10) on 1 of Sb₂Se₃(100), with [1-213] along [010], in 46.4 Å² and 100 atoms; the film is strained by −1.1% and −4.9% in the plane and +1.7% along its normal", "values": {"electron_barrier_eV": 1.04, "hole_barrier_eV": 0.3, "work_of_separation_J_per_m2": 0.82, "shortest_distance_across_A": 2.0, "interface_dipole_eV": 0.47}, "standard_errors": {}, "definitions": {"electron_barrier_eV": "The substrate's conduction edge less the Fermi level.", "hole_barrier_eV": "The Fermi level less the substrate's valence edge.", "work_of_separation_J_per_m2": "The energy to part the interface into two relaxed slabs, with the film still strained.", "shortest_distance_across_A": "The shortest distance between an atom of the substrate and one of the film.", "interface_dipole_eV": "How far joining raises the film's levels against the substrate's, from where a common vacuum level puts them."}, "search": ["the learned potential PET-MAD, with D3's dispersion, relaxed 32 placings, and has a work of separation of 0.74 J/m² for this one", "Sb₂Se₃ ends, before relaxing and in one cell of its face, in Se, SbSe at 0.9 Å, SbSe at 2.0 Å, SbSe at 3.0 Å", "WC ends, before relaxing and in one cell of its face, in C, W at 0.8 Å, C at 2.5 Å"], "other_endings": [], "bonding": "shortest distance across 2.00 Å (C–Se, the film's atom first); contacts within 1.17 times their covalent radii and 0.7 Å of both atoms' shortest: C–Se 4.3 per nm² at 2.00–2.03 Å, C–Sb 4.3 per nm² at 2.22–2.31 Å, W–Se 2.2 per nm² at 2.64 Å", "structure": {"cell_A": [[3.991, 0.0, 0.0], [0.0, 11.636, 0.0], [0.0, 0.0, 50.4]], "symbols": "Se Sb Se Se Sb Sb Se Se Sb Se Se Sb Se Se Sb Sb Se Se Sb Se Se Sb Se Se Sb Sb Se Se Sb Se Se Sb Se Se Sb Sb Se Se Sb Se W C W C W C W C W C W C W C W C W C W C W C W C W C W C W C W C W C W C W C W C W C W C W C W C W C W C W C W C W C W C", "substrate_atoms": 40, "positions_from_the_learned_potential_A": [[0.99, 2.22, 7.03], [2.99, 0.53, 7.9], [2.99, 5.28, 7.85], [1.0, 10.08, 9.03], [0.99, 4.04, 9.09], [2.99, 7.88, 10.01], [2.99, 1.49, 10.28], [0.99, 6.42, 11.11], [0.99, 11.21, 11.35], [2.99, 9.39, 12.18], [1.0, 3.57, 13.13], [2.99, 5.38, 13.91], [2.99, 0.63, 14.13], [1.0, 7.3, 15.02], [1.0, 2.0, 15.3], [2.99, 9.64, 16.01], [2.99, 4.33, 16.3], [1.0, 11.0, 17.18], [1.0, 6.26, 17.4], [2.99, 8.07, 18.18], [1.0, 2.25, 19.13], [2.99, 0.44, 19.91], [2.99, 5.18, 20.12], [1.0, 10.15, 21.01], [1.0, 3.82, 21.29], [2.99, 7.81, 22.01], [2.99, 1.49, 22.29], [1.0, 6.45, 23.18], [1.0, 11.2, 23.39], [2.99, 9.39, 24.17], [1.06, 3.92, 25.24], [3.08, 5.79, 26.58], [3.09, 0.71, 25.95], [1.08, 7.16, 27.9], [1.07, 2.33, 27.21], [3.17, 10.26, 27.53], [3.06, 3.93, 28.46], [1.19, 11.05, 29.12], [1.0, 5.14, 30.62], [3.01, 8.86, 30.94], [0.05, 2.12, 43.37], [2.04, 2.12, 42.58], [1.05, 1.15, 40.88], [1.05, 3.09, 40.0], [0.05, 2.12, 38.31], [2.05, 2.12, 37.44], [1.05, 1.15, 35.74], [1.05, 3.09, 34.87], [0.06, 2.11, 33.15], [2.06, 2.12, 32.49], [0.05, 6.0, 43.37], [2.04, 6.0, 42.58], [1.05, 5.03, 40.88], [1.05, 6.97, 40.0], [0.05, 6.0, 38.31], [2.05, 6.0, 37.44], [1.05, 5.03, 35.74], [1.04, 6.96, 34.88], [0.04, 5.99, 33.17], [2.03, 5.98, 32.37], [2.05, 4.06, 43.37], [0.05, 4.06, 42.58], [3.04, 3.09, 40.88], [3.04, 5.03, 40.0], [2.05, 4.06, 38.31], [0.05, 4.06, 37.44], [3.05, 3.09, 35.75], [3.04, 5.03, 34.87], [2.05, 4.04, 33.16], [0.08, 4.08, 32.38], [0.05, 9.88, 43.37], [2.04, 9.88, 42.58], [1.05, 8.91, 40.88], [1.05, 10.85, 40.0], [0.05, 9.88, 38.31], [2.05, 9.87, 37.44], [1.05, 8.91, 35.75], [1.06, 10.84, 34.88], [0.08, 9.91, 33.18], [2.09, 9.86, 32.42], [2.05, 7.94, 43.37], [0.05, 7.94, 42.58], [3.04, 6.97, 40.88], [3.04, 8.91, 40.0], [2.05, 7.94, 38.31], [0.05, 7.94, 37.44], [3.04, 6.97, 35.75], [3.05, 8.9, 34.88], [2.04, 7.93, 33.19], [0.02, 7.95, 32.41], [2.05, 0.18, 43.37], [0.05, 0.18, 42.58], [3.04, 10.85, 40.88], [3.04, 1.15, 40.0], [2.05, 0.18, 38.31], [0.05, 0.18, 37.44], [3.05, 10.85, 35.74], [3.05, 1.15, 34.87], [2.07, 0.22, 33.14], [0.06, 0.19, 32.48]], "relaxed_positions_A": [[0.99, 2.22, 7.03], [2.99, 0.53, 7.9], [2.99, 5.28, 7.85], [1.0, 10.08, 9.03], [0.99, 4.04, 9.09], [2.99, 7.88, 10.01], [2.99, 1.49, 10.28], [0.99, 6.42, 11.11], [0.99, 11.21, 11.35], [2.99, 9.39, 12.18], [1.0, 3.57, 13.13], [2.99, 5.38, 13.91], [2.99, 0.63, 14.13], [1.0, 7.3, 15.02], [1.0, 2.0, 15.3], [2.99, 9.64, 16.01], [2.99, 4.33, 16.3], [1.0, 11.0, 17.18], [1.0, 6.26, 17.4], [2.99, 8.07, 18.18], [1.0, 2.25, 19.13], [2.99, 0.44, 19.91], [2.99, 5.18, 20.12], [1.0, 10.15, 21.01], [1.0, 3.82, 21.29], [2.99, 7.81, 22.01], [2.99, 1.49, 22.29], [1.0, 6.45, 23.18], [1.0, 11.2, 23.39], [2.99, 9.39, 24.17], [1.03, 3.93, 25.29], [3.06, 5.78, 26.58], [3.08, 0.73, 25.92], [1.05, 7.1, 27.97], [1.07, 2.28, 27.23], [3.15, 10.27, 27.52], [3.06, 3.89, 28.48], [1.17, 11.1, 29.11], [1.06, 5.16, 30.58], [2.99, 8.87, 30.93], [0.05, 2.15, 43.38], [2.05, 2.15, 42.58], [1.05, 1.18, 40.88], [1.05, 3.12, 40.0], [0.05, 2.15, 38.31], [2.05, 2.15, 37.44], [1.06, 1.18, 35.75], [1.06, 3.12, 34.88], [0.05, 2.14, 33.16], [2.08, 2.15, 32.5], [0.05, 6.03, 43.38], [2.05, 6.03, 42.58], [1.05, 5.06, 40.88], [1.05, 7.0, 40.0], [0.05, 6.03, 38.31], [2.05, 6.03, 37.44], [1.05, 5.06, 35.75], [1.04, 6.99, 34.89], [0.03, 6.02, 33.19], [2.0, 6.01, 32.4], [2.05, 4.09, 43.38], [0.05, 4.09, 42.58], [3.05, 3.12, 40.88], [3.05, 5.06, 40.0], [2.05, 4.09, 38.31], [0.06, 4.09, 37.44], [3.05, 3.12, 35.75], [3.05, 5.06, 34.88], [2.05, 4.07, 33.19], [0.1, 4.13, 32.41], [0.05, 9.91, 43.38], [2.05, 9.91, 42.58], [1.05, 8.94, 40.88], [1.05, 10.88, 40.0], [0.05, 9.91, 38.31], [2.05, 9.9, 37.44], [1.05, 8.94, 35.75], [1.06, 10.88, 34.88], [0.07, 9.93, 33.21], [2.1, 9.88, 32.44], [2.05, 7.97, 43.38], [0.05, 7.97, 42.58], [3.05, 7.0, 40.88], [3.05, 8.94, 40.0], [2.05, 7.97, 38.31], [0.06, 7.97, 37.44], [3.04, 7.0, 35.76], [3.04, 8.93, 34.89], [2.03, 7.96, 33.22], [-0.0, 7.99, 32.43], [2.05, 0.21, 43.38], [0.05, 0.21, 42.58], [3.05, 10.88, 40.88], [3.05, 1.18, 40.0], [2.05, 0.21, 38.31], [0.06, 0.21, 37.44], [3.05, 10.88, 35.75], [3.06, 1.18, 34.88], [2.05, 0.23, 33.15], [0.08, 0.22, 32.49]], "largest_force_eV_per_A": 0.038}, "notes_on_the_results": {"warnings": ["The joined cell has rearranged, moving an atom of Sb in Sb₂Se₃ by 1.6 Å, and another search could end elsewhere.", "The crystals have begun to react or mix, and the values include that. These atoms have lost at least half of their shortest bonds to their own crystal, and are bonded to the other: 1 Se of Sb₂Se₃ (from Sb to C)."]}, "run_times": ["structure search with the learned potential PET-MAD and D3 (100 atoms): 130 s on 16 vCPUs (AMD EPYC).", "r²SCAN+rVV10 potentials and edges of a bulk crystal in our DFT code (20 atoms): 27 s on 16 vCPUs (AMD EPYC).", "HSE06 band edges of a bulk crystal in our DFT code (20 atoms): 43 s on 16 vCPUs (AMD EPYC).", "r²SCAN+rVV10 relaxation of a slab in our DFT code, 3 runs (40 to 100 atoms): 55 to 291 s each on 16 vCPUs (AMD EPYC).", "r²SCAN+rVV10 single point of a slab in our DFT code, 3 runs (40 to 100 atoms): 75 to 254 s each on 16 vCPUs (AMD EPYC, Intel Xeon)."]}